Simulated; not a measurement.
{"material": "R-3m Cs₂O(0001) on P6₃mc CdSe(10-10)", "family": "junctions of semiconductors and insulators", "design": {"substrate": "CdSe", "film": "Cs2O", "fit": 1}, "method": "One abrupt interface between two stoichiometric slabs in vacuum, at 0 K, with the film strained to the substrate. Indices are on the axes of each space group's standard setting. Each crystal was relaxed beforehand in r²SCAN+rVV10 in VASP. The learned potential PET-MAD ranked its faces and endings, and with D3 chose the arrangement, and but for magnetic metals and some other magnets set the film's thinning and inner displacements and each slab's far face, which DFT holds as they are. r²SCAN+rVV10 in our DFT code (PAW, 480 eV, dipole correction) relaxed up to 6 Å on each side of the interface, and the same atoms of each slab alone, for up to three pairs of endings. The values are those of the pair with the highest work of separation less the cost of its two cuts, which is the potential's less what the bare slabs gain in DFT. Band edges are those of the unstrained bulk crystals in HSE06, plus any spin–orbit shift from r²SCAN in VASP, lined up by the atoms' potentials in each slab's middle, and followed to the interface along any field there.", "check_against_measurements": {"summary": "The valence offsets were compared with published measurements on 103 pairs, whatever face was measured, and the conduction offsets on 40, many of them derived from measured gaps. They were 0.91 and 0.93 eV off (root mean square). Half of the valence offsets were within 0.38 eV, but 19 missed by over 1 eV, and the worst by 3.9 eV. Sorted afterwards, those with a face that is said to be made neutral by a partly filled plane, or with a warning of a field, did no better than predicting no change, and those with a gap of over 6 eV were about 1.2 eV off. The work and the dipole are unchecked. About a fifth of the library was added after this comparison: most of its magnets, ordered alloys and semimetals, every crystal of over 24 atoms, and those with Pr, Nd or a noble gas.", "properties": {"valence offset": {"bar": "missed, with a mean error in a change of 0.92 eV, against a bar of 0.35 and 1.76 for predicting no change", "least_change_taken_as_resolved": "0.95 eV"}, "conduction offset": {"bar": "missed, with a mean error in a change of 0.70 eV, against a bar of 0.35 and 1.42 for predicting no change", "least_change_taken_as_resolved": "0.95 eV"}}}, "known_limit": "Our DFT code often warns that a k-mesh, which is shifted off Γ, lacks the crystal's symmetry. For 107 bulk crystals with that warning, the HSE06 gaps were within 0.1 eV of VASP's. Its effect on the slabs is untested.", "warnings": ["Nothing tests how far the two crystals would react in time, or whether this interface could be grown. Other faces, endings or oxygen contents can give very different values."], "caution": "Some of these results are doubtful; see the notes after them.", "substrate": {"formula": "CdSe", "space_group": "P6_3mc", "lattice_lengths_A": [4.328, 4.328, 7.049], "face": "(10-10)", "cells_in_the_ending": 1, "outer_planes_before_relaxing": "CdSe, CdSe at 1.2 Å", "on_the_relaxed_bare_face": "each element's outermost atom lies at a depth of 0.0 Å for Se and 0.8 Å for Cd", "hse06_gap_eV": 1.46, "r2scan_rvv10_gap_without_spin_orbit_coupling_eV": 1.08, "spin_orbit_coupling_included": true, "bare_ionisation_energy_eV": 6.23, "bare_electron_affinity_eV": 4.77}, "film": {"formula": "Cs2O", "space_group": "R-3m", "lattice_lengths_A": [4.155, 4.155, 19.272], "face": "(0001)", "cells_in_the_ending": 1, "outer_planes_before_relaxing": "Cs, O at 1.5 Å", "on_the_relaxed_bare_face": "each element's outermost atom lies at a depth of 0.0 Å for Cs and 1.5 Å for O", "note": "The lattice lengths are the unstrained crystal's, and the bare levels the strained film's.", "hse06_gap_eV": 2.27, "r2scan_rvv10_gap_without_spin_orbit_coupling_eV": 1.58, "spin_orbit_coupling_included": true, "bare_ionisation_energy_eV": 2.25, "bare_electron_affinity_eV": -0.02}, "fit": "2 cells of Cs₂O(0001) on 1 of CdSe(10-10), with [1-210] along [1-210], in 30.5 Å² and 42 atoms; the film is strained by +4.2% and −2.1% in the plane and −1.2% along its normal", "values": {"valence_offset_eV": 1.33, "conduction_offset_eV": 2.14, "work_of_separation_J_per_m2": 0.37, "shortest_distance_across_A": 3.82, "interface_dipole_eV": -2.64, "alignment": "staggered (type II), with the lower conduction edge in CdSe and the higher valence edge in Cs₂O"}, "standard_errors": {"valence_offset_eV": 0.2, "conduction_offset_eV": 0.2, "interface_dipole_eV": 0.2}, "definitions": {"valence_offset_eV": "The film's valence edge less the substrate's.", "conduction_offset_eV": "The film's conduction edge less the substrate's.", "work_of_separation_J_per_m2": "The energy to part the interface into two relaxed slabs, with the film still strained.", "shortest_distance_across_A": "The shortest distance between an atom of the substrate and one of the film.", "interface_dipole_eV": "How far joining raises the film's levels against the substrate's, from where a common vacuum level puts them.", "standard_errors": "Rough allowances for tied endings, a field in a slab, charge in r²SCAN's bands or a semimetal's gap on the k-mesh. They aren't statistical, and leave out the method's own error."}, "search": ["the learned potential PET-MAD, with D3's dispersion, relaxed 32 placings, and has a work of separation of 0.48 J/m² for this one", "CdSe ends, before relaxing and in one cell of its face, in CdSe, CdSe at 1.2 Å", "Cs₂O ends, before relaxing and in one cell of its face, in Cs, O at 1.5 Å"], "other_endings": [], "bonding": "shortest distance across 3.82 Å (Cs–Se, the film's atom first); contacts within 1.17 times their covalent radii and 0.7 Å of both atoms' shortest: Cs–Se 9.8 per nm² at 3.82–3.88 Å, Cs–Cd 3.3 per nm² at 4.31 Å", "structure": {"cell_A": [[4.328, 0.0, 0.0], [0.0, 7.049, 0.0], [0.0, 0.0, 51.84]], "symbols": "Cd Se Cd Se Cd Se Cd Se Cd Se Cd Se Cd Se Cd Se Cd Se Cd Se Cd Se Cd Se Cs O Cs Cs O Cs Cs O Cs Cs O Cs Cs O Cs Cs O Cs", "substrate_atoms": 24, "positions_from_the_learned_potential_A": [[2.17, 6.54, 7.39], [2.16, 4.15, 6.56], [0.0, 3.52, 7.9], [0.0, 0.8, 8.02], [0.0, 7.0, 10.54], [4.33, 4.35, 10.46], [2.16, 3.52, 11.74], [2.16, 0.87, 11.74], [2.16, 7.05, 14.23], [2.16, 4.39, 14.23], [0.0, 3.52, 15.48], [0.0, 0.87, 15.48], [4.33, 7.05, 17.98], [4.33, 4.39, 17.98], [2.16, 3.52, 19.23], [2.16, 0.87, 19.23], [2.16, 7.05, 21.73], [2.16, 4.39, 21.73], [0.0, 3.5, 22.89], [4.33, 0.84, 23.02], [4.32, 6.93, 25.46], [4.3, 4.22, 25.52], [2.13, 2.85, 25.94], [2.15, 0.48, 26.88], [2.16, 0.19, 45.28], [4.32, 1.39, 43.75], [2.15, 2.52, 42.3], [4.31, 1.43, 39.04], [2.15, 2.6, 37.54], [4.31, 3.76, 36.04], [2.14, 2.7, 32.9], [4.28, 3.86, 31.53], [4.3, 1.49, 29.93], [4.32, 3.72, 45.28], [2.15, 4.92, 43.75], [4.32, 6.04, 42.3], [2.15, 4.95, 39.04], [4.31, 6.12, 37.54], [2.14, 0.23, 36.04], [4.3, 6.21, 32.93], [2.13, 0.29, 31.55], [2.14, 5.05, 29.9]], "relaxed_positions_A": [[2.17, 6.54, 7.39], [2.16, 4.15, 6.56], [0.0, 3.52, 7.9], [0.0, 0.8, 8.02], [0.0, 7.0, 10.54], [4.33, 4.35, 10.46], [2.16, 3.52, 11.74], [2.16, 0.87, 11.74], [2.16, 7.05, 14.23], [2.16, 4.39, 14.23], [0.0, 3.52, 15.48], [0.0, 0.87, 15.48], [4.33, 7.05, 17.98], [4.33, 4.39, 17.98], [2.16, 3.52, 19.23], [2.16, 0.87, 19.23], [2.16, 7.05, 21.73], [2.16, 4.39, 21.73], [-0.0, 3.49, 22.93], [4.33, 0.83, 23.01], [4.31, 6.97, 25.51], [4.31, 4.27, 25.51], [2.15, 2.94, 26.09], [2.15, 0.53, 26.89], [2.15, 0.19, 45.44], [4.31, 1.39, 43.91], [2.14, 2.51, 42.46], [4.3, 1.42, 39.2], [2.14, 2.59, 37.7], [4.3, 3.75, 36.2], [2.13, 2.69, 32.85], [4.3, 3.87, 31.42], [4.3, 1.49, 29.9], [4.31, 3.71, 45.44], [2.14, 4.92, 43.91], [4.31, 6.04, 42.46], [2.14, 4.95, 39.2], [4.3, 6.12, 37.7], [2.13, 0.23, 36.2], [4.3, 6.19, 32.9], [2.13, 0.27, 31.46], [2.13, 5.06, 29.84]], "largest_force_eV_per_A": 0.054}, "notes_on_the_results": {"warnings": ["Alone, the slab of Cs₂O has states deep in its gap, as a face that isn't fully reconstructed does. Its bare levels, the dipole and the work may therefore be far from a real surface's, and so may the line-up where the crystals hardly bond.", "In r²SCAN's narrower gaps the two crystals' bands overlap, so charge that passes between them may make the offsets too small."]}, "run_times": ["structure search with the learned potential PET-MAD and D3 (42 atoms): 58 s on 16 vCPUs (Intel Xeon).", "r²SCAN+rVV10 potentials and edges of a bulk crystal in our DFT code, 2 runs (3 to 4 atoms): 3 to 6 s each on 16 vCPUs (AMD EPYC).", "HSE06 band edges of a bulk crystal in our DFT code, 2 runs (3 to 4 atoms): 13 to 26 s each on 16 vCPUs (Intel Xeon).", "r²SCAN+rVV10 relaxation of a slab in our DFT code, 3 runs (18 to 42 atoms): 16 to 199 s each on 16 vCPUs (AMD EPYC, Intel Xeon).", "r²SCAN+rVV10 single point of a slab in our DFT code, 3 runs (18 to 42 atoms): 20 to 209 s each on 16 vCPUs (AMD EPYC, Intel Xeon)."]}